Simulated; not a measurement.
{"series": "the As 3d line of As that is bonded to three Ga and one Al at an interface, from that of the GaAs there, by the stack", "what_changes": "the stack, and the atom's own place and strain", "about": "These values are gathered from the members' own records, and the series may have further members that aren't given here. A pair of members is compared in the methods that have both. The methods disagree on it if two put it in opposite orders, each by more than any stated margin, and it's otherwise too close to tell if one is within that margin. Signs are counted likewise. A percentage is null where the mean size is within the margin. Agreement between methods doesn't show that they're right.", "quantities": [{"quantity": "its shift, in eV", "methods_and_checks": ["XPS binding energies by ΔSCF in VASP 6.6.1, with plane waves to 420 eV and PAW potentials, in the screened hybrid HSE06, the meta-GGA r²SCAN and the GGA PBEsol, each self-consistent. A binding energy is the total energy with one core electron taken from one atom, less the ground state's, with the atoms held. The valence electrons relax about the hole. The hole is spherical and has no spin, and the other core electrons are frozen, so there are no multiplets, spin–orbit splittings, satellites or widths. The structures were relaxed beforehand in our DFT code's HSE06. The runs have the one k-point (¼, ¼, ¼). The electron leaves the cell, and the hole's periodic images are removed by this study's own solution of Komsa and Pasquarello's model, with the layers' calculated optical permittivities. That leaves a lone hole at its nearest interface, with the thick layer on each side going on for ever, and with any layer of under 8.5 Å between them as it is. No layer has free carriers. Each binding energy is calculated as a difference from the same line in a gas. A shift uses no measured value. The valence edge of GaAs is its bulk's, at the layer's middle in the clean stack, in each functional's own bands, and a crystal's includes spin–orbit coupling. Its distance from this cell's last filled level is our DFT code's, with r²SCAN's for PBEsol. A measurement from the Fermi level is higher by that level's height over the edge. Against measurements, this study's HSE06 values (r²SCAN's at metals) were off on average by 0.32 eV (28.4%) in 55 shifts of atoms at interfaces or defects (with the right sign in 50 of the 51 of 0.3 eV or more), 0.33 eV (12.1%) in 16 shifts between layers (with the right sign in 16 of the 16 of 0.3 eV or more) and 0.42 eV (42% of a typical shift of 1 eV) in 38 lines counted from another element's or from a metal's Fermi level. Our marks are 25% with nine right signs in ten for each of the first two groups, and 0.5 eV for the third. By those, the first misses. Without GeO₂'s values, whose miss led us to change Ge's PAW file, the first group was 0.29 eV (26.6%) off, and the first misses. 49 more measured values have no calculated one. A measured peak's assignment to a bonding is itself often inferred, and some were measured on another shell, as Ga's and Ge's 3d. Of the shifts in the first two groups, As's 2 were 0.53 eV (54%) off. As a test of the frozen core, HSE06's shifts between gas molecules were set against all-electron ΔSCF in PySCF: As 3d was, in one shift, 0.16 eV (4%) too large. Each value is one atom's, in one small model, and atoms of one bonding differ by a few tenths of an eV in a glass. The core is frozen but for the hole."], "members": [{"member": "As177 in a stack of Al₀.₂₅Ga₀.₇₅As on GaAs(001), 2.1 Å into the Al₀.₂₅Ga₀.₇₅As from interface 2", "HSE06": -0.03, "r²SCAN": -0.04, "PBEsol": -0.04}, {"member": "As7 in a stack of Al₀.₂₅Ga₀.₇₅As on GaAs(001), 0.7 Å into the GaAs from interface 2", "HSE06": -0.05, "r²SCAN": -0.05, "PBEsol": -0.05}], "agreement": {"margin": 0.1, "all methods": {"on_each_member's_sign": {"agree": 0, "disagree": 0, "too_close_to_tell": 2}, "on_each_pair's_order": {"agree": 0, "disagree": 0, "too_close_to_tell": 1}}, "r²SCAN against HSE06": {"on_each_member's_sign": {"agree": 0, "disagree": 0, "too_close_to_tell": 2}, "on_each_pair's_order": {"agree": 0, "disagree": 0, "too_close_to_tell": 1}, "mean_difference": -0.005, "mean_absolute_difference_as_percent_of_the_mean_size": null, "mean_absolute_difference_in_changes_between_members_as_percent_of_their_mean_size": null}, "PBEsol against HSE06": {"on_each_member's_sign": {"agree": 0, "disagree": 0, "too_close_to_tell": 2}, "on_each_pair's_order": {"agree": 0, "disagree": 0, "too_close_to_tell": 1}, "mean_difference": -0.005, "mean_absolute_difference_as_percent_of_the_mean_size": null, "mean_absolute_difference_in_changes_between_members_as_percent_of_their_mean_size": null}}}]}